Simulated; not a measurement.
{"material": "Fm-3m TiN(100) on C2/c Bi₂Se₃O₁₀(11-1)", "family": "metals on semiconductors and insulators", "design": {"substrate": "Bi2Se3O10", "film": "TiN", "fit": 1}, "method": "One abrupt interface between two stoichiometric slabs in vacuum, at 0 K, with the film strained to the substrate. Indices are on the axes of each space group's standard setting. Each crystal was relaxed beforehand in r²SCAN+rVV10 in VASP. The learned potential PET-MAD ranked its faces and endings, and with D3 chose the arrangement, and but for magnetic metals and some other magnets set the film's thinning and inner displacements and each slab's far face, which DFT holds as they are. r²SCAN+rVV10 in our DFT code (PAW, 480 eV, dipole correction) relaxed up to 6 Å on each side of the interface, and the same atoms of each slab alone, for up to three pairs of endings. The values are those of the pair with the highest work of separation less the cost of its two cuts, which is the potential's less what the bare slabs gain in DFT. Band edges are those of the unstrained bulk crystals in HSE06, plus any spin–orbit shift, lined up by the atoms' potentials in each slab's middle, and followed to the interface along any field there. The spin–orbit shifts of Bi₂Se₃O₁₀ are HSE06's own, on that build. They're how far the whole zone's edges move, against the mean potential, when the coupling is turned on.", "check_against_measurements": {"summary": "The barriers were compared with published measurements on 249 pairs, whatever face was measured and with a pair's two barriers related by its measured gap, and were 0.45 eV off for electrons and 0.53 for holes (root mean square), with the largest misses on wide gaps. Their differences between two substrates under one metal beat predicting none, though for electrons only narrowly without the gaps of over 5 eV, but those between two metals on one substrate didn't: they were 0.44 eV off against 0.38, though 70% of those measured at 0.2 eV or more had the right sign. The works were compared with those of 62 pairs, mostly from liquid drops on ceramics or glass and then raised by 28% (the median by which the solid metals' calculated surface energies exceed their liquids' measured surface tensions), and were 0.76 J/m² too high on average, most of all on nitrides, SiC and diamond, and their differences were worse than predicting none (1.04 against 0.54 J/m²). The dipole is unchecked. Where two metals' barriers were calculated to differ by 0.65 eV or more, the measured difference was typically a third of that, so a ranking of metals is the calculation's, and may not hold in real contacts. The 25 electron barriers that were calculated at 0.6 eV or less, with 1.5 eV or more for holes, were 0.5 eV too low on average. About a fifth of the library was added after this comparison: most of its magnets, ordered alloys and semimetals, every crystal of over 24 atoms, and those with Pr, Nd or a noble gas. Eleven electron barriers with those metals, seven of them Cr's, were then 0.77 eV off, or 0.43 without Cr on BN, which was 2.2 eV too low. Three more were stopped unfinished.", "properties": {"electron barrier": {"bar": "missed, with an error in a change of substrate of 0.63 eV, against a bar of 0.40 and 1.31 for predicting no change", "least_change_taken_as_resolved": "0.65 eV"}, "hole barrier": {"bar": "missed, with an error in a change of substrate of 0.80 eV, against a bar of 0.40 and 1.71 for predicting no change", "least_change_taken_as_resolved": "0.8 eV"}}, "failed": {"a barrier's change between two metals on one substrate": "an error of 0.44 eV, against a bar of 0.40 and 0.38 for predicting no change", "work of separation": "an error in a change of 1.04 J/m², against a bar of 0.45 and 0.54 for predicting no change"}}, "known_limit": "Against measurements of liquid metals on crystals with a gap, this method's works of separation did worse than predicting no change. They are those of ideal, clean faces, and can be many times the measured ones, above all on diamond, SiC and nitrides. Our DFT code often warns that a k-mesh, which is shifted off Γ, lacks the crystal's symmetry. For 107 bulk crystals with that warning, the HSE06 gaps were within 0.1 eV of VASP's. Its effect on the slabs is untested.", "warnings": ["Only those faces of Bi₂Se₃O₁₀ that have small cells were tried, so it may have one of lower energy.", "Nothing tests how far the two crystals would react in time, or whether this interface could be grown. Other faces, endings or oxygen contents can give very different values."], "caution": "Some of these results are doubtful; see the notes after them.", "substrate": {"formula": "Bi2Se3O10", "space_group": "C2/c", "lattice_lengths_A": [15.754, 7.417, 8.029], "face": "(11-1)", "cells_in_the_ending": 1, "outer_planes_before_relaxing": "O, O at 0.9 Å, Se at 1.3 Å, BiO₂ at 1.9 Å (the cut goes through a plane of BiO₃, and leaves it partly filled, with O)", "on_the_relaxed_bare_face": "each element's outermost atom lies at a depth of 0.0 Å for O, 0.7 Å for Se and 1.3 Å for Bi", "hse06_gap_eV": 4.45, "r2scan_rvv10_gap_without_spin_orbit_coupling_eV": 3.95, "spin_orbit_coupling_included": true, "bare_ionisation_energy_eV": 8.03, "bare_electron_affinity_eV": 3.58}, "film": {"formula": "TiN", "space_group": "Fm-3m", "lattice_lengths_A": [4.233, 4.233, 4.233], "face": "(100)", "cells_in_the_ending": 1, "outer_planes_before_relaxing": "TiN, TiN at 2.1 Å", "on_the_relaxed_bare_face": "each element's outermost atom lies at a depth of 0.0 Å for N and 0.2 Å for Ti", "note": "The lattice lengths are the unstrained crystal's, and the bare levels the strained film's.", "bare_work_function_eV": 2.84}, "fit": "9 cells of TiN(100) on 1 of Bi₂Se₃O₁₀(11-1), with [011] along [1-10], in 79.8 Å² and 228 atoms; the film is strained by +2.2% and −3.2% in the plane and +0.3% along its normal", "values": {"electron_barrier_eV": 0.31, "hole_barrier_eV": 4.14, "work_of_separation_J_per_m2": 1.18, "shortest_distance_across_A": 2.05, "interface_dipole_eV": -1.05}, "standard_errors": {}, "definitions": {"electron_barrier_eV": "The substrate's conduction edge less the Fermi level.", "hole_barrier_eV": "The Fermi level less the substrate's valence edge.", "work_of_separation_J_per_m2": "The energy to part the interface into two relaxed slabs, with the film still strained.", "shortest_distance_across_A": "The shortest distance between an atom of the substrate and one of the film.", "interface_dipole_eV": "How far joining raises the film's levels against the substrate's, from where a common vacuum level puts them."}, "search": ["the learned potential PET-MAD, with D3's dispersion, relaxed 32 placings of 2 pairs of endings, and has a work of separation of 1.28 J/m² for this one", "Bi₂Se₃O₁₀ ends, before relaxing and in one cell of its face, in O, O at 0.9 Å, Se at 1.3 Å, BiO₂ at 1.9 Å (the cut goes through a plane of BiO₃, and leaves it partly filled, with O)", "TiN ends, before relaxing and in one cell of its face, in TiN, TiN at 2.1 Å"], "other_endings": ["in the same DFT with Bi₂Se₃O₁₀ ending in O, BiSeO at 1.4 Å, SeO₃ at 2.0 Å, O₃ at 2.4 Å, which ranks 0.24 J/m² behind: electron barrier 1.21 eV, hole barrier 3.24 eV, dipole −1.85 eV and work of separation 0.89 J/m², with a bare ionisation energy of 7.93 eV for Bi₂Se₃O₁₀ and Ti–O nearest across (its joined cell's furthest atom, of O, moved 1.41 Å; less sure, for a rearranged joined cell)"], "bonding": "shortest distance across 2.05 Å (Ti–O, the film's atom first); contacts within 1.17 times their covalent radii and 0.7 Å of both atoms' shortest: Ti–O 6.3 per nm² at 2.05–2.22 Å, N–Bi 1.3 per nm² at 2.55 Å, Ti–Se 1.3 per nm² at 2.58 Å, Ti–Bi 1.3 per nm² at 2.88 Å", "structure": {"cell_A": [[8.706, 0.0, 0.0], [-2.745, 9.161, 0.0], [0.0, 0.0, 48.0]], "symbols": "O O Se Bi O O O Se O O O O Se Bi O O Bi Se O O O O Se O O O Bi O Se O O Se O Bi O O O Se O O O O Se Bi O O Bi Se O O O O Se O O O Bi O Se O O Se O Bi O O O Se O O O O Se Bi O O Bi Se O O O O Se O O O Bi O Se O O Se O Bi O O O Se O O O O Se Bi O O Bi Se O O O O Se O O O Bi Se O O Ti N Ti N Ti N Ti N Ti N Ti N Ti N Ti N Ti N Ti N Ti N Ti N Ti N Ti N Ti N Ti N Ti N Ti N Ti N Ti N Ti N Ti N Ti N Ti N Ti N Ti N Ti N Ti N Ti N Ti N Ti N Ti N Ti N Ti N Ti N Ti N Ti N Ti N Ti N Ti N Ti N Ti N Ti N Ti N Ti N Ti N Ti N Ti N Ti N Ti N Ti N Ti N Ti N Ti N", "substrate_atoms": 120, "positions_from_the_learned_potential_A": [[-0.62, 7.77, 6.57], [3.88, 4.09, 7.11], [-0.15, 7.09, 7.95], [6.09, 4.34, 8.4], [2.74, 2.09, 8.47], [8.32, 0.46, 8.26], [-1.62, 6.42, 8.7], [2.84, 3.78, 8.35], [6.01, 1.93, 8.79], [-0.19, 8.4, 9.21], [-0.5, 3.21, 8.71], [2.64, 7.89, 9.19], [7.67, 1.68, 9.1], [3.93, 0.83, 9.84], [4.12, 4.08, 9.61], [6.35, 4.63, 10.58], [-2.19, 8.18, 10.53], [2.82, 7.26, 10.69], [7.89, 1.36, 10.7], [2.12, 5.79, 10.99], [2.12, 0.54, 11.35], [4.42, 6.98, 11.04], [-0.8, 5.0, 11.3], [2.36, 3.08, 11.48], [2.16, 8.42, 11.69], [-0.97, 6.65, 11.67], [4.13, 4.43, 11.84], [5.01, 2.27, 11.97], [1.57, 1.88, 12.37], [-1.14, 4.24, 12.77], [6.05, 8.65, 12.85], [6.09, 1.92, 13.25], [2.59, 1.5, 13.67], [0.73, 8.56, 13.76], [5.66, 6.18, 13.82], [2.88, 4.44, 13.92], [5.3, 0.67, 14.09], [5.63, 7.84, 14.27], [0.53, 5.82, 14.28], [5.6, 3.21, 14.34], [2.74, 7.12, 14.52], [-0.13, 2.68, 14.71], [2.1, 5.62, 14.77], [7.11, 4.81, 14.9], [-1.49, 7.91, 15.05], [0.83, 8.99, 15.99], [3.68, 2.93, 16.14], [-0.01, 2.12, 16.26], [2.22, 5.06, 16.33], [8.05, 0.62, 16.52], [5.2, 4.53, 16.7], [1.56, 1.92, 16.76], [2.42, 9.06, 16.77], [5.49, 7.07, 16.95], [-0.79, 3.3, 17.12], [5.14, 1.55, 17.22], [-1.38, 8.34, 17.27], [-0.5, 6.24, 17.37], [4.71, 5.82, 17.79], [1.95, 8.22, 18.17], [3.29, 3.47, 18.29], [0.54, 5.87, 18.67], [5.75, 5.44, 19.1], [6.63, 3.35, 19.19], [2.86, 0.97, 19.25], [6.04, 8.39, 19.34], [-0.25, 4.62, 19.52], [2.83, 2.63, 19.7], [6.44, 0.6, 19.71], [0.05, 7.16, 19.77], [-0.06, 1.91, 19.95], [3.03, 6.63, 20.14], [8.01, 0.41, 20.2], [1.57, 8.76, 20.32], [4.42, 2.7, 20.47], [6.74, 3.78, 21.42], [-1.87, 6.88, 21.57], [3.15, 6.07, 21.69], [5.38, 9.01, 21.75], [2.51, 4.57, 21.94], [-0.35, 8.48, 22.12], [4.72, 5.87, 22.18], [-0.39, 3.85, 22.19], [2.69, 1.86, 22.37], [2.36, 7.25, 22.55], [-0.41, 5.5, 22.64], [4.52, 3.13, 22.7], [5.4, 1.03, 22.79], [1.9, 0.61, 23.22], [-0.8, 2.99, 23.64], [-2.19, 7.35, 23.83], [6.45, 0.66, 24.06], [3.02, 0.29, 24.53], [1.24, 7.33, 24.56], [5.87, 4.8, 24.48], [3.04, 3.33, 25.04], [3.15, 8.39, 24.77], [5.82, 6.42, 25.03], [0.75, 4.71, 25.59], [5.76, 1.79, 25.28], [2.97, 5.97, 25.77], [0.46, 1.78, 26.39], [2.32, 4.47, 26.05], [7.38, 3.57, 25.69], [-1.36, 6.11, 26.0], [1.19, 8.33, 26.68], [3.8, 1.69, 26.57], [0.39, 0.81, 27.71], [2.48, 3.87, 27.57], [-2.4, 8.4, 27.14], [5.25, 3.5, 27.05], [1.8, 0.93, 28.58], [2.49, 8.25, 27.85], [5.36, 6.04, 28.09], [7.72, 1.07, 28.6], [4.77, 0.61, 28.58], [-1.19, 6.72, 28.02], [5.48, 4.37, 28.5], [1.8, 7.01, 28.76], [7.23, 4.32, 28.53], [6.25, 5.47, 41.24], [-1.03, 3.94, 41.43], [-1.03, 3.94, 39.24], [6.25, 5.47, 39.26], [6.25, 5.47, 37.16], [-1.03, 3.94, 37.13], [-1.03, 3.94, 34.99], [6.25, 5.47, 35.06], [6.25, 5.46, 32.95], [-1.03, 3.94, 32.88], [-1.03, 3.97, 30.81], [6.25, 5.49, 30.84], [-2.4, 8.52, 41.24], [-0.97, 7.0, 41.43], [-0.98, 7.0, 39.24], [-2.4, 8.52, 39.26], [-2.4, 8.52, 37.16], [-0.98, 7.0, 37.13], [-0.98, 7.0, 35.01], [-2.4, 8.53, 35.04], [-2.41, 8.55, 32.91], [-0.98, 7.0, 32.95], [-0.98, 7.02, 31.0], [-2.4, 8.5, 30.74], [0.4, 2.42, 41.24], [1.82, 0.89, 41.43], [1.82, 0.89, 39.24], [0.4, 2.42, 39.26], [0.39, 2.42, 37.16], [1.82, 0.89, 37.13], [1.82, 0.89, 34.99], [0.39, 2.41, 35.04], [0.38, 2.41, 32.9], [1.82, 0.89, 32.87], [1.82, 0.91, 30.79], [0.4, 2.45, 30.76], [3.35, 5.47, 41.24], [4.78, 3.94, 41.43], [4.77, 3.94, 39.24], [3.35, 5.47, 39.26], [3.35, 5.47, 37.16], [4.78, 3.94, 37.13], [4.77, 3.94, 35.01], [3.35, 5.47, 35.05], [3.34, 5.48, 32.93], [4.77, 3.93, 32.95], [4.75, 3.92, 30.96], [3.35, 5.45, 30.79], [3.4, 8.52, 41.24], [4.83, 7.0, 41.43], [4.83, 7.0, 39.24], [3.4, 8.52, 39.26], [3.4, 8.52, 37.16], [4.83, 7.0, 37.13], [4.82, 7.0, 35.0], [3.4, 8.52, 35.04], [3.4, 8.54, 32.89], [4.83, 7.0, 32.9], [4.83, 6.98, 30.91], [3.42, 8.5, 30.75], [6.2, 2.42, 41.24], [7.63, 0.89, 41.43], [7.62, 0.89, 39.24], [6.2, 2.42, 39.26], [6.2, 2.42, 37.16], [7.63, 0.89, 37.13], [7.62, 0.89, 34.98], [6.2, 2.41, 35.04], [6.2, 2.4, 32.9], [7.62, 0.89, 32.87], [7.63, 0.9, 30.77], [6.2, 2.42, 30.76], [0.45, 5.47, 41.24], [1.87, 3.94, 41.43], [1.87, 3.94, 39.24], [0.45, 5.47, 39.26], [0.45, 5.47, 37.16], [1.87, 3.94, 37.13], [1.87, 3.94, 34.99], [0.45, 5.47, 35.05], [0.45, 5.47, 32.92], [1.87, 3.93, 32.9], [1.88, 3.94, 30.91], [0.44, 5.47, 30.76], [0.5, 8.52, 41.24], [1.93, 7.0, 41.43], [1.92, 7.0, 39.24], [0.5, 8.52, 39.26], [0.5, 8.52, 37.16], [1.93, 7.0, 37.13], [1.92, 7.0, 35.0], [0.5, 8.53, 35.05], [0.51, 8.54, 32.92], [1.92, 7.0, 32.9], [1.91, 6.97, 30.8], [0.48, 8.51, 30.8], [3.3, 2.42, 41.24], [4.72, 0.89, 41.43], [4.72, 0.89, 39.24], [3.3, 2.42, 39.26], [3.3, 2.42, 37.16], [4.72, 0.89, 37.13], [4.72, 0.89, 34.99], [3.3, 2.41, 35.04], [3.3, 2.38, 32.91], [4.73, 0.88, 32.86], [4.72, 0.87, 30.75], [3.3, 2.42, 30.74]], "relaxed_positions_A": [[-0.62, 7.77, 6.57], [3.88, 4.09, 7.11], [-0.15, 7.09, 7.95], [6.09, 4.34, 8.4], [2.74, 2.09, 8.47], [8.32, 0.46, 8.26], [-1.62, 6.42, 8.7], [2.84, 3.78, 8.35], [6.01, 1.93, 8.79], [-0.19, 8.4, 9.21], [-0.5, 3.21, 8.71], [2.64, 7.89, 9.19], [7.67, 1.68, 9.1], [3.93, 0.83, 9.84], [4.12, 4.08, 9.61], [6.35, 4.63, 10.58], [-2.19, 8.18, 10.53], [2.82, 7.26, 10.69], [7.89, 1.36, 10.7], [2.12, 5.79, 10.99], [2.12, 0.54, 11.35], [4.42, 6.98, 11.04], [-0.8, 5.0, 11.3], [2.36, 3.08, 11.48], [2.16, 8.42, 11.69], [-0.97, 6.65, 11.67], [4.13, 4.43, 11.84], [5.01, 2.27, 11.97], [1.57, 1.88, 12.37], [-1.14, 4.24, 12.77], [6.05, 8.65, 12.85], [6.09, 1.92, 13.25], [2.59, 1.5, 13.67], [0.73, 8.56, 13.76], [5.66, 6.18, 13.82], [2.88, 4.44, 13.92], [5.3, 0.67, 14.09], [5.63, 7.84, 14.27], [0.53, 5.82, 14.28], [5.6, 3.21, 14.34], [2.74, 7.12, 14.52], [-0.13, 2.68, 14.71], [2.1, 5.62, 14.77], [7.11, 4.81, 14.9], [-1.49, 7.91, 15.05], [0.83, 8.99, 15.99], [3.68, 2.93, 16.14], [-0.01, 2.12, 16.26], [2.22, 5.06, 16.33], [8.05, 0.62, 16.52], [5.2, 4.53, 16.7], [1.56, 1.92, 16.76], [2.42, 9.06, 16.77], [5.49, 7.07, 16.95], [-0.79, 3.3, 17.12], [5.14, 1.55, 17.22], [-1.38, 8.34, 17.27], [-0.5, 6.24, 17.37], [4.71, 5.82, 17.79], [1.95, 8.22, 18.17], [3.29, 3.47, 18.29], [0.54, 5.87, 18.67], [5.75, 5.44, 19.1], [6.63, 3.35, 19.19], [2.86, 0.97, 19.25], [6.04, 8.39, 19.34], [-0.25, 4.62, 19.52], [2.83, 2.63, 19.7], [6.44, 0.6, 19.71], [0.05, 7.16, 19.77], [-0.06, 1.91, 19.95], [3.03, 6.63, 20.14], [8.01, 0.41, 20.2], [1.57, 8.76, 20.32], [4.42, 2.7, 20.47], [6.74, 3.78, 21.42], [-1.87, 6.88, 21.57], [3.15, 6.07, 21.69], [5.38, 9.01, 21.75], [2.51, 4.57, 21.94], [-0.35, 8.48, 22.12], [4.72, 5.87, 22.18], [-0.39, 3.85, 22.19], [2.69, 1.86, 22.37], [2.36, 7.25, 22.55], [-0.41, 5.5, 22.64], [4.52, 3.13, 22.7], [5.4, 1.03, 22.79], [1.9, 0.61, 23.22], [-0.84, 3.0, 23.6], [-2.15, 7.38, 23.75], [6.46, 0.67, 24.09], [2.98, 0.3, 24.51], [1.17, 7.34, 24.65], [5.85, 4.87, 24.53], [3.27, 3.32, 24.91], [3.1, 8.42, 24.78], [6.02, 6.49, 25.12], [0.9, 4.51, 25.1], [5.81, 1.82, 25.24], [2.96, 5.96, 25.64], [0.39, 1.86, 26.4], [2.38, 4.43, 25.79], [7.4, 3.65, 25.71], [-1.15, 6.14, 25.86], [1.23, 8.28, 26.72], [3.78, 1.78, 26.7], [0.41, 0.76, 27.63], [2.49, 3.8, 27.32], [-2.27, 8.43, 27.03], [5.3, 3.38, 27.11], [1.81, 1.08, 28.53], [2.62, 8.33, 27.78], [5.29, 5.95, 27.92], [7.77, 0.98, 28.59], [4.84, 0.64, 28.54], [-0.17, 6.12, 28.23], [5.46, 4.43, 28.48], [2.08, 7.06, 28.75], [7.22, 4.2, 28.59], [6.26, 5.5, 41.18], [-1.02, 3.97, 41.36], [-1.02, 3.97, 39.17], [6.26, 5.5, 39.19], [6.26, 5.5, 37.09], [-1.02, 3.97, 37.06], [-1.02, 3.97, 34.93], [6.26, 5.5, 34.99], [6.28, 5.5, 32.87], [-1.02, 3.97, 32.81], [-1.06, 3.91, 30.76], [6.25, 5.51, 30.81], [-2.39, 8.55, 41.18], [-0.96, 7.02, 41.36], [-0.97, 7.02, 39.17], [-2.39, 8.55, 39.19], [-2.39, 8.55, 37.09], [-0.97, 7.02, 37.06], [-0.96, 7.03, 34.94], [-2.39, 8.55, 34.99], [-2.37, 8.58, 32.87], [-0.96, 7.03, 32.84], [-0.98, 7.1, 30.81], [-2.38, 8.54, 30.72], [0.41, 2.44, 41.18], [1.83, 0.92, 41.36], [1.83, 0.92, 39.17], [0.41, 2.44, 39.19], [0.4, 2.44, 37.09], [1.83, 0.92, 37.06], [1.83, 0.92, 34.94], [0.41, 2.44, 34.98], [0.39, 2.44, 32.86], [1.83, 0.92, 32.8], [1.85, 0.96, 30.69], [0.41, 2.47, 30.73], [3.36, 5.5, 41.18], [4.79, 3.97, 41.36], [4.78, 3.97, 39.17], [3.36, 5.5, 39.19], [3.36, 5.5, 37.09], [4.79, 3.97, 37.06], [4.78, 3.97, 34.94], [3.36, 5.5, 35.0], [3.35, 5.5, 32.89], [4.78, 3.96, 32.89], [4.73, 3.94, 30.91], [3.37, 5.48, 30.77], [3.41, 8.55, 41.18], [4.84, 7.02, 41.36], [4.84, 7.02, 39.17], [3.41, 8.55, 39.19], [3.41, 8.55, 37.09], [4.84, 7.02, 37.06], [4.83, 7.02, 34.94], [3.41, 8.55, 34.99], [3.42, 8.57, 32.87], [4.84, 7.03, 32.83], [4.84, 7.01, 30.85], [3.44, 8.54, 30.74], [6.21, 2.44, 41.18], [7.64, 0.92, 41.36], [7.63, 0.92, 39.17], [6.21, 2.44, 39.19], [6.21, 2.44, 37.09], [7.64, 0.92, 37.06], [7.64, 0.91, 34.94], [6.21, 2.44, 34.99], [6.23, 2.43, 32.87], [7.64, 0.91, 32.8], [7.66, 0.9, 30.7], [6.2, 2.44, 30.75], [0.46, 5.5, 41.18], [1.89, 3.97, 41.36], [1.88, 3.97, 39.17], [0.46, 5.5, 39.19], [0.46, 5.5, 37.09], [1.88, 3.97, 37.06], [1.88, 3.97, 34.93], [0.46, 5.5, 34.97], [0.44, 5.51, 32.84], [1.88, 3.97, 32.82], [1.88, 3.97, 30.83], [0.46, 5.49, 30.62], [0.51, 8.55, 41.18], [1.94, 7.02, 41.36], [1.93, 7.02, 39.17], [0.51, 8.55, 39.19], [0.51, 8.55, 37.09], [1.94, 7.02, 37.06], [1.94, 7.02, 34.93], [0.51, 8.55, 34.98], [0.51, 8.55, 32.86], [1.93, 7.03, 32.84], [2.0, 7.04, 30.8], [0.51, 8.55, 30.76], [3.31, 2.44, 41.18], [4.74, 0.92, 41.36], [4.73, 0.92, 39.17], [3.31, 2.44, 39.19], [3.31, 2.44, 37.09], [4.73, 0.92, 37.06], [4.73, 0.91, 34.93], [3.31, 2.44, 34.99], [3.3, 2.41, 32.87], [4.74, 0.92, 32.81], [4.75, 0.9, 30.73], [3.31, 2.45, 30.69]], "largest_force_eV_per_A": 0.057}, "notes_on_the_results": {"warnings": ["Bi₂Se₃O₁₀'s bare levels, and so the dipole, are those of its partly filled plane, and may be far from a real surface's. So may the line-up, where the crystals hardly bond.", "The joined cell has rearranged, moving an atom of O in Bi₂Se₃O₁₀ by 1.8 Å, and another search could end elsewhere.", "Alone, the slab of Bi₂Se₃O₁₀ has rearranged, moving an atom of O by 2.2 Å. Its bare levels are that slab's, and the work is measured against it.", "The comparison with measurements had no search of the whole zone, and took every spin–orbit shift from r²SCAN, so it doesn't test how the edges of Bi₂Se₃O₁₀ are found here."]}, "run_times": ["structure search with the learned potential PET-MAD and D3 (228 atoms): 1,065 s on 16 vCPUs (AMD EPYC).", "r²SCAN+rVV10 potentials and edges of a bulk crystal in our DFT code (30 atoms): 12 s on 16 vCPUs (AMD EPYC).", "HSE06 band edges of a bulk crystal in our DFT code (30 atoms): 10 s on 60 vCPUs (AMD EPYC).", "r²SCAN+rVV10 relaxation of a slab in our DFT code, 6 runs (108 to 228 atoms): 83 to 2,964 s each on 16 vCPUs (AMD EPYC).", "r²SCAN+rVV10 single point of a slab in our DFT code, 2 runs (228 atoms): 476 to 524 s each on 60 vCPUs (AMD EPYC, Intel Xeon).", "r²SCAN+rVV10 single point of a slab in our DFT code, 3 runs (108 to 120 atoms): 105 to 129 s each on 16 vCPUs (AMD EPYC, Intel Xeon).", "HSE06 band edges of Bi₂Se₃O₁₀, at listed points and over the zone, in our DFT code (30 atoms): 31 s on 16 vCPUs (Intel Xeon).", "HSE06 band edges of Bi₂Se₃O₁₀ over the zone, without and with spin–orbit coupling, each started from r²SCAN, in our DFT code (30 atoms): 659 s on 16 vCPUs (Intel Xeon)."]}